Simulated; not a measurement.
{"material": "amorphous Si₃₉La₃₀Ta₂₂Ti₉ oxide", "family": "silicate, aluminate and oxynitride glasses", "design": {"Al": 0, "Mg": 0, "Sr": 0, "La": 30, "Y": 0, "Sc": 0, "Ta": 22, "Ti": 9, "nitrogen": 0}, "nominal_atomic_percent": {"Si": 13.18, "La": 10.13, "Ta": 7.43, "Ti": 3.04, "O": 66.22}, "method": "One small cell of this glass, which a learned potential quenched from the melt. r²SCAN in the DFT code relaxed the atoms without spin, in a cell whose volume the potential had set, and HSE06 was run on the result. A gap lies between a cell's highest filled and lowest empty levels at Γ, so tail and defect states count. The formation energy is from the elements' crystals and O₂ and N₂ molecules, with no correction. The quench is many orders of magnitude faster than any real melt's, and the glass has no hydrogen or pores, so a deposited film may be denser or lighter. This composition may crystallise or unmix when it is really melted.", "check_against_measurements": "None of these values has been checked against measurements.", "atoms_in_the_cell": {"La": 8, "O": 53, "Si": 10, "Ta": 6, "Ti": 3}, "shows_crystalline_order": false, "formation_energy_ev_per_atom": -3.211, "r2scan_gap_ev": 3.551, "hse06_gap_ev": 4.806, "relaxation": {"converged": true, "steps": 10, "energy_change_ev": -0.209, "largest_force_left_ev_per_angstrom": 0.044}, "structure_from_the_learned_potential": {"cubic_cell_side_angstrom": 10.494, "positions_angstrom": {"La": [[7.403, 4.071, 9.923], [8.703, 6.412, 2.431], [1.687, 7.12, 6.07], [1.298, 2.743, 8.639], [3.452, 4.046, 1.408], [6.965, 1.371, 7.128], [0.021, 2.374, 1.701], [0.413, 0.085, 5.259]], "O": [[5.01, 0.528, 1.228], [1.096, 3.99, 0.275], [6.84, 6.702, 9.631], [2.392, 1.815, 1.323], [6.9, 0.575, 3.399], [8.686, 10.102, 8.224], [2.514, 10.455, 6.713], [8.022, 2.198, 1.154], [3.338, 4.149, 9.328], [5.175, 2.41, 5.639], [10.304, 2.027, 6.372], [5.268, 5.857, 7.893], [4.114, 10.134, 9.307], [5.828, 4.802, 5.53], [8.816, 9.979, 0.759], [8.403, 8.906, 3.159], [1.952, 3.877, 3.229], [2.36, 1.222, 4.184], [6.102, 8.511, 4.219], [9.926, 4.349, 2.893], [10.205, 0.321, 2.929], [4.209, 10.165, 4.068], [7.974, 9.885, 5.551], [3.085, 5.279, 6.948], [1.027, 6.321, 3.83], [8.029, 5.797, 4.434], [6.623, 0.403, 9.643], [10.375, 1.387, 10.007], [4.537, 2.259, 2.937], [3.893, 8.192, 5.814], [5.731, 3.405, 0.916], [1.45, 8.725, 4.245], [10.126, 4.118, 7.869], [9.592, 5.692, 0.274], [5.828, 3.311, 8.095], [3.705, 7.558, 3.292], [8.199, 2.272, 8.853], [1.669, 6.348, 1.266], [2.554, 9.52, 1.855], [7.768, 7.105, 7.247], [2.973, 7.789, 8.143], [10.493, 8.303, 1.929], [5.688, 8.675, 0.469], [7.019, 3.453, 3.557], [6.536, 6.339, 1.609], [4.351, 6.416, 0.008], [8.218, 3.58, 5.922], [5.711, 8.475, 7.946], [5.026, 0.107, 6.621], [3.081, 2.637, 6.839], [1.399, 6.061, 9.213], [10.289, 8.511, 6.505], [0.294, 4.488, 5.39]], "Si": [[5.369, 10.167, 10.347], [6.381, 7.036, 8.076], [9.826, 3.589, 6.39], [7.253, 9.644, 4.077], [4.469, 8.557, 4.356], [5.817, 7.081, 0.404], [0.703, 5.584, 0.134], [9.522, 9.591, 2.13], [7.27, 4.467, 4.842], [0.723, 4.711, 3.812]], "Ta": [[3.654, 1.172, 5.666], [3.385, 0.693, 2.432], [3.327, 5.988, 8.843], [1.855, 7.873, 2.603], [6.43, 2.193, 2.291], [4.657, 3.997, 6.828]], "Ti": [[8.633, 0.711, 9.813], [4.02, 9.303, 7.616], [8.61, 8.76, 7.001]]}}, "structure_relaxed_by_dft": {"cubic_cell_side_angstrom": 10.494, "positions_angstrom": {"La": [[7.454, 4.052, 9.901], [8.669, 6.468, 2.418], [1.695, 7.078, 6.062], [1.313, 2.769, 8.637], [3.461, 4.07, 1.442], [6.942, 1.329, 7.148], [0.031, 2.396, 1.736], [0.441, 0.099, 5.264]], "O": [[5.024, 0.531, 1.234], [1.1, 3.993, 0.297], [6.848, 6.696, 9.598], [2.393, 1.82, 1.323], [6.892, 0.586, 3.412], [8.675, 10.076, 8.221], [2.495, 10.491, 6.714], [8.038, 2.15, 1.095], [3.351, 4.137, 9.404], [5.211, 2.37, 5.667], [10.319, 2.045, 6.371], [5.258, 5.84, 7.848], [4.105, 10.119, 9.322], [5.828, 4.768, 5.486], [8.827, 10.001, 0.774], [8.379, 8.919, 3.154], [1.918, 3.9, 3.212], [2.376, 1.235, 4.167], [6.092, 8.514, 4.221], [9.897, 4.39, 2.872], [10.166, 0.356, 2.981], [4.186, 10.152, 4.071], [7.95, 9.884, 5.56], [3.07, 5.223, 6.989], [1.014, 6.34, 3.829], [8.012, 5.811, 4.439], [6.617, 0.4, 9.637], [10.365, 1.417, 10.019], [4.558, 2.272, 2.918], [3.884, 8.148, 5.799], [5.78, 3.438, 0.943], [1.482, 8.721, 4.279], [10.131, 4.149, 7.861], [9.59, 5.69, 0.288], [5.829, 3.302, 8.089], [3.706, 7.57, 3.26], [8.21, 2.256, 8.818], [1.649, 6.366, 1.295], [2.55, 9.544, 1.874], [7.736, 7.135, 7.208], [2.937, 7.774, 8.107], [0.008, 8.351, 1.969], [5.71, 8.676, 0.469], [7.084, 3.451, 3.526], [6.513, 6.305, 1.578], [4.36, 6.445, 10.434], [8.225, 3.593, 5.918], [5.656, 8.454, 7.997], [5.009, 0.041, 6.597], [3.128, 2.617, 6.842], [1.417, 6.05, 9.256], [10.278, 8.513, 6.508], [0.288, 4.486, 5.372]], "Si": [[5.381, 10.16, 10.352], [6.361, 7.023, 8.057], [9.83, 3.597, 6.385], [7.232, 9.652, 4.074], [4.462, 8.549, 4.353], [5.83, 7.074, 0.37], [0.696, 5.58, 0.167], [9.513, 9.625, 2.159], [7.293, 4.464, 4.829], [0.69, 4.738, 3.792]], "Ta": [[3.679, 1.122, 5.673], [3.387, 0.713, 2.426], [3.311, 5.945, 8.837], [1.857, 7.894, 2.62], [6.443, 2.205, 2.27], [4.692, 3.962, 6.803]], "Ti": [[8.658, 0.733, 9.841], [3.996, 9.258, 7.666], [8.611, 8.759, 6.99]]}}, "run_times": ["a learned potential's quench at 7 K/ps in LAMMPS, 4 melts to a run, 4 runs (397 to 400 atoms): 3,962 to 4,023 s each on 4 vCPUs (AMD EPYC).", "a learned potential's quench of 6 small cells in LAMMPS (80 atoms): 267 s on 4 vCPUs (AMD EPYC).", "r²SCAN relaxation, 6 runs (80 atoms): 61 to 146 s each on 16 vCPUs (AMD EPYC).", "r²SCAN single point, 6 runs (80 atoms): 8 to 13 s each on 16 vCPUs (AMD EPYC).", "HSE06 single point, 6 runs (80 atoms): 22 to 55 s each on 16 vCPUs (AMD EPYC)."]}